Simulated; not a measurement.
{"material": "Pm-3m NbIr₃(110) on P-3m1 SbTe(0001)", "family": "metals on semiconductors and insulators", "design": {"substrate": "SbTe", "film": "NbIr3", "fit": 1}, "method": "Our DFT code. r²SCAN+rVV10 with PAW at 480 eV and a dipole correction, on two stoichiometric slabs that meet at one interface, in vacuum. A metal's slab is about 12 Å thick, and another's about 18 to 22 Å, or less in the densest crystals. The learned potential PET-MAD, with D3, thins the strained film, relaxes each slab's far face, and searches the placings of a few stored endings. It moves a magnetic metal, and some other magnets, only as a whole, and those thin as a usual metal does. For up to three pairs of endings, DFT then relaxes up to 6 Å on each side of the interface, with the rest of the film rigid, and the same atoms of each slab alone. The values are those of the pair with the highest work of separation less the cost of its two cuts, which is the potential's less what the bare slabs gain in DFT. Band edges are the unstrained bulk crystals' in HSE06, plus spin–orbit shifts from r²SCAN in VASP where an element is as heavy as Cu (in a magnet, only with Se, Br, Te or I). They are lined up by the atoms' potentials in each slab's middle, and followed to the interface along any field there. Where a metal's carriers enter r²SCAN's own bands, they are read just behind the relaxed atoms. The crystals were relaxed once beforehand in VASP's r²SCAN+rVV10, and PET-MAD ranked their faces.", "check_against_measurements": {"summary": "The barriers were compared with published measurements on 249 pairs, whatever face was measured and with a pair's two barriers related by its measured gap, and were 0.45 eV off for electrons and 0.53 for holes (root mean square), with the largest misses on wide gaps. Their differences between two substrates under one metal beat predicting none, though for electrons only narrowly without the gaps of over 5 eV, but those between two metals on one substrate didn't: they were 0.44 eV off against 0.38, though 70% of those measured at 0.2 eV or more had the right sign. The works were compared with those of 62 pairs, mostly from liquid drops on ceramics or glass and then raised by 28% (the median by which the solid metals' calculated surface energies exceed their liquids' measured surface tensions), and were 0.76 J/m² too high on average, most of all on nitrides, SiC and diamond, and their differences were worse than predicting none (1.04 against 0.54 J/m²). The dipole is unchecked. Where two metals' barriers were calculated to differ by 0.65 eV or more, the measured difference was typically a third of that, so a ranking of metals is the calculation's, and may not hold in real contacts. The 25 electron barriers that were calculated at 0.6 eV or less, with 1.5 eV or more for holes, were 0.5 eV too low on average. About a fifth of the library was added after this comparison: most of its magnets, ordered alloys and semimetals, every crystal of over 24 atoms, and those with Pr, Nd or a noble gas. Eleven electron barriers with those metals, seven of them Cr's, were then 0.77 eV off, or 0.43 without Cr on BN, which was 2.2 eV too low. Three more were stopped unfinished.", "properties": {"electron barrier": {"bar": "missed, with an error in a change of substrate of 0.63 eV, against a bar of 0.40 and 1.31 for predicting no change", "least_change_taken_as_resolved": "0.65 eV"}, "hole barrier": {"bar": "missed, with an error in a change of substrate of 0.80 eV, against a bar of 0.40 and 1.71 for predicting no change", "least_change_taken_as_resolved": "0.8 eV"}}, "failed": {"a barrier's change between two metals on one substrate": "an error of 0.44 eV, against a bar of 0.40 and 0.38 for predicting no change", "work of separation": "an error in a change of 1.04 J/m², against a bar of 0.45 and 0.54 for predicting no change"}}, "known_limit": "Against measurements of liquid metals on crystals with a gap, this method's works of separation did worse than predicting no change. They are those of ideal, clean faces, and can be many times the measured ones, above all on diamond, SiC and nitrides.", "no_result": "The band edges of bulk SbTe couldn't be calculated, so no DFT was run on the interface. The electrons did not reach self-consistency.", "run_times": ["structure search with the learned potential PET-MAD and D3 (140 atoms): 174 s on 16 vCPUs (Intel Xeon).", "r²SCAN+rVV10 potentials and edges of a bulk crystal in our DFT code (12 atoms): 6 s on 16 vCPUs (AMD EPYC).", "HSE06 band edges of a bulk crystal in our DFT code (12 atoms): 38 s on 16 vCPUs (AMD EPYC).", "a step, with no result: 763 s on 16 vCPUs (AMD EPYC)."]}